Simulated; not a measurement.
{"series": "Paramagnetic pairs with Al on a site of Ge in quartz-type GeO₂, at the charge 0", "what_changes": "its partner (a small v is a vacancy)", "about": "These values are gathered from the members' own records, and the series may have further members that aren't given here. A pair of members is compared in the methods that have both. The methods disagree on it if two put it in opposite orders, each by more than any stated margin, and it's otherwise too close to tell if one is within that margin. Signs are counted likewise. A percentage is null where the mean size is within the margin. Agreement between methods doesn't show that they're right.", "quantities": [{"quantity": "the principal hyperfine coupling of ⁷³Ge, for the shell and along the axis where it's largest in HSE06, in MHz", "methods_and_checks": ["These are calculated by DFT in VASP, in HSE06, a dielectric-dependent PBE0, r²SCAN and PBEsol, all at HSE06's static structure, with no spin–orbit coupling. Even in the hybrids, a small isotropic part can be off by tens of per cent or more for that reason, as each record's tests on radicals show. Each cell has one k-point. For the same spin density a coupling goes as 1/S. Against measured couplings, HSE06's median error in size was 7% for nuclei other than transition-metal guests' own, which passed our check, and 39% for those, which missed it: d³ and d⁵ ions were too small, and the d⁷ and d⁸ ions of Co, Ni and Cu too large."], "members": [{"member": "Hf_Ge, S = 1/2", "HSE06": 7.41, "DD-PBE0": 6.17, "r²SCAN": 9.04, "PBEsol": 7.9}, {"member": "N_O, S = 1", "HSE06": 15.2, "DD-PBE0": 15.9, "r²SCAN": 16.6, "PBEsol": 15.4}, {"member": "Si_Ge, S = 1/2", "HSE06": 15.2, "DD-PBE0": 15.9, "r²SCAN": 14.5, "PBEsol": 12.1}, {"member": "v_O, S = 1/2", "HSE06": -690.0, "DD-PBE0": -706.0, "r²SCAN": -671.0, "PBEsol": -636.0}], "agreement": {"margin": 1.0, "all methods": {"on_each_member's_sign": {"agree": 4, "disagree": 0}, "on_each_pair's_order": {"agree": 5, "disagree": 0, "too_close_to_tell": 1}}, "DD-PBE0 against HSE06": {"on_each_member's_sign": {"agree": 4, "disagree": 0}, "on_each_pair's_order": {"agree": 5, "disagree": 0, "too_close_to_tell": 1}, "mean_difference": -3.96, "mean_absolute_difference_as_percent_of_the_mean_size": 2.6, "mean_absolute_difference_in_changes_between_members_as_percent_of_their_mean_size": 2.5}, "r²SCAN against HSE06": {"on_each_member's_sign": {"agree": 4, "disagree": 0}, "on_each_pair's_order": {"agree": 5, "disagree": 0, "too_close_to_tell": 1}, "mean_difference": 5.33, "mean_absolute_difference_as_percent_of_the_mean_size": 3.1, "mean_absolute_difference_in_changes_between_members_as_percent_of_their_mean_size": 2.8}, "PBEsol against HSE06": {"on_each_member's_sign": {"agree": 4, "disagree": 0}, "on_each_pair's_order": {"agree": 5, "disagree": 0, "too_close_to_tell": 1}, "mean_difference": 12.9, "mean_absolute_difference_as_percent_of_the_mean_size": 7.9, "mean_absolute_difference_in_changes_between_members_as_percent_of_their_mean_size": 8.1}}}, {"quantity": "the principal hyperfine coupling of ¹⁷O, for the shell and along the axis where it's largest in HSE06, in MHz", "methods_and_checks": ["These are calculated by DFT in VASP, in HSE06, a dielectric-dependent PBE0, r²SCAN and PBEsol, all at HSE06's static structure, with no spin–orbit coupling. Even in the hybrids, a small isotropic part can be off by tens of per cent or more for that reason, as each record's tests on radicals show. Each cell has one k-point. For the same spin density a coupling goes as 1/S. Against measured couplings, HSE06's median error in size was 7% for nuclei other than transition-metal guests' own, which passed our check, and 39% for those, which missed it: d³ and d⁵ ions were too small, and the d⁷ and d⁸ ions of Co, Ni and Cu too large."], "members": [{"member": "Hf_Ge, S = 1/2", "HSE06": -253.0, "DD-PBE0": -280.0, "r²SCAN": -260.0, "PBEsol": -174.0}, {"member": "N_O, S = 1", "HSE06": -14.3, "DD-PBE0": -13.2, "r²SCAN": -18.0, "PBEsol": -18.3}, {"member": "Si_Ge, S = 1/2", "HSE06": -291.0, "DD-PBE0": -320.0, "r²SCAN": -286.0, "PBEsol": -180.0}, {"member": "v_O, S = 1/2", "HSE06": -129.0, "DD-PBE0": -129.0, "r²SCAN": -133.0, "PBEsol": -129.0}], "agreement": {"margin": 1.0, "all methods": {"on_each_member's_sign": {"agree": 4, "disagree": 0}, "on_each_pair's_order": {"agree": 6, "disagree": 0}}, "DD-PBE0 against HSE06": {"on_each_member's_sign": {"agree": 4, "disagree": 0}, "on_each_pair's_order": {"agree": 6, "disagree": 0}, "mean_difference": -13.7, "mean_absolute_difference_as_percent_of_the_mean_size": 8.3, "mean_absolute_difference_in_changes_between_members_as_percent_of_their_mean_size": 12.3}, "r²SCAN against HSE06": {"on_each_member's_sign": {"agree": 4, "disagree": 0}, "on_each_pair's_order": {"agree": 6, "disagree": 0}, "mean_difference": -2.42, "mean_absolute_difference_as_percent_of_the_mean_size": 2.9, "mean_absolute_difference_in_changes_between_members_as_percent_of_their_mean_size": 3.8}, "PBEsol against HSE06": {"on_each_member's_sign": {"agree": 4, "disagree": 0}, "on_each_pair's_order": {"agree": 6, "disagree": 0}, "mean_difference": 46.5, "mean_absolute_difference_as_percent_of_the_mean_size": 28.2, "mean_absolute_difference_in_changes_between_members_as_percent_of_their_mean_size": 44.4}}}]}